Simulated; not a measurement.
{"formula": "Cs2LiLuAs2", "space_group": "Ibam", "property": "Bader charges", "method": {"name": "r²SCAN+rVV10, with Bader's analysis of the density", "program": "our DFT code", "known_error": "In our tests on over 100 crystals, our DFT code's and VASP's mean charges of an element differed by 0.01 e in the median, and by about 0.3 e at most, in perchlorates, where our DFT code's match a calculation with all the electrons."}, "notes": ["A Bader charge is not an oxidation state: in a salt it's usually smaller, and in an alloy it also counts how the atoms share the space.", "Our own script averages the atoms' charges, and gives any maximum of the density on a bond between two like atoms of a non-metal or metalloid to those atoms.", "The remaining notes are on the crystal's structure and ground state.", "The gap in r²SCAN+rVV10 is typically 20 to 30% too narrow, by our tests."], "values": {"mean_charges_e": {"Cs": 0.69, "Li": 0.88, "Lu": 1.64, "As": -1.94}, "mean_basin_volumes_Å3": {"Cs": 39.2, "Li": 4.3, "Lu": 17.3, "As": 46.2}}, "structure": {"cell": {"a": 6.831, "b": 16.35, "c": 6.894}, "sites": [["Cs", "8j", 0.212, 0.182, 0], ["Li", "4a", 0, 0, 0.25], ["Lu", "4b", 0.5, 0, 0.25], ["As", "8j", 0.2388, 0.4149, 0]], "relaxed_in": "r²SCAN+rVV10", "starting_structure": "a guess, made by putting other elements into another crystal's structure, and relaxing or resizing it with learned potentials"}, "ground_state": {"method": "r²SCAN+rVV10", "program": "our DFT code", "energy_above_hull_meV_per_atom": 0, "magnetic_order": "none"}, "run_times": {"this_property": ["Our DFT code, r²SCAN+rVV10 single point with Bader charges (12 atoms, 120 k-points): 27 s on 4 vCPUs (AMD EPYC)."]}}